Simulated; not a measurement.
{"material": "P-3m1 NiTe₂(0001) on Fddd Sc₂S₃(001)", "family": "metals on semiconductors and insulators", "design": {"substrate": "Sc2S3", "film": "NiTe2", "fit": 1}, "method": "One abrupt interface between two stoichiometric slabs in vacuum, at 0 K, with the film strained to the substrate. Indices are on the axes of each space group's standard setting. Each crystal was relaxed beforehand in r²SCAN+rVV10 in VASP. The learned potential PET-MAD ranked its faces and endings, and with D3 chose the arrangement, and but for magnetic metals and some other magnets set the film's thinning and inner displacements and each slab's far face, which DFT holds as they are. r²SCAN+rVV10 in our DFT code (PAW, 480 eV, dipole correction) relaxed up to 6 Å on each side of the interface, and the same atoms of each slab alone, for up to three pairs of endings. The values are those of the pair with the highest work of separation less the cost of its two cuts, which is the potential's less what the bare slabs gain in DFT. Band edges are those of the unstrained bulk crystals in HSE06, plus any spin–orbit shift from r²SCAN in VASP, lined up by the atoms' potentials in each slab's middle, and followed to the interface along any field there.", "check_against_measurements": {"summary": "The barriers were compared with published measurements on 249 pairs, whatever face was measured and with a pair's two barriers related by its measured gap, and were 0.45 eV off for electrons and 0.53 for holes (root mean square), with the largest misses on wide gaps. Their differences between two substrates under one metal beat predicting none, though for electrons only narrowly without the gaps of over 5 eV, but those between two metals on one substrate didn't: they were 0.44 eV off against 0.38, though 70% of those measured at 0.2 eV or more had the right sign. The works were compared with those of 62 pairs, mostly from liquid drops on ceramics or glass and then raised by 28% (the median by which the solid metals' calculated surface energies exceed their liquids' measured surface tensions), and were 0.76 J/m² too high on average, most of all on nitrides, SiC and diamond, and their differences were worse than predicting none (1.04 against 0.54 J/m²). The dipole is unchecked. Where two metals' barriers were calculated to differ by 0.65 eV or more, the measured difference was typically a third of that, so a ranking of metals is the calculation's, and may not hold in real contacts. The 25 electron barriers that were calculated at 0.6 eV or less, with 1.5 eV or more for holes, were 0.5 eV too low on average. About a fifth of the library was added after this comparison: most of its magnets, ordered alloys and semimetals, every crystal of over 24 atoms, and those with Pr, Nd or a noble gas. Eleven electron barriers with those metals, seven of them Cr's, were then 0.77 eV off, or 0.43 without Cr on BN, which was 2.2 eV too low. Three more were stopped unfinished.", "properties": {"electron barrier": {"bar": "missed, with an error in a change of substrate of 0.63 eV, against a bar of 0.40 and 1.31 for predicting no change", "least_change_taken_as_resolved": "0.65 eV"}, "hole barrier": {"bar": "missed, with an error in a change of substrate of 0.80 eV, against a bar of 0.40 and 1.71 for predicting no change", "least_change_taken_as_resolved": "0.8 eV"}}, "failed": {"a barrier's change between two metals on one substrate": "an error of 0.44 eV, against a bar of 0.40 and 0.38 for predicting no change", "work of separation": "an error in a change of 1.04 J/m², against a bar of 0.45 and 0.54 for predicting no change"}}, "known_limit": "Against measurements of liquid metals on crystals with a gap, this method's works of separation did worse than predicting no change. They are those of ideal, clean faces, and can be many times the measured ones, above all on diamond, SiC and nitrides. Our DFT code often warns that a k-mesh, which is shifted off Γ, lacks the crystal's symmetry. For 107 bulk crystals with that warning, the HSE06 gaps were within 0.1 eV of VASP's. Its effect on the slabs is untested.", "warnings": ["Nothing tests how far the two crystals would react in time, or whether this interface could be grown. Other faces, endings or oxygen contents can give very different values."], "substrate": {"formula": "Sc2S3", "space_group": "Fddd", "lattice_lengths_A": [7.385, 10.382, 22.053], "face": "(001)", "cells_in_the_ending": 1, "outer_planes_before_relaxing": "ScS₂, Sc₂S₂ at 1.8 Å", "on_the_relaxed_bare_face": "each element's outermost atom lies at a depth of 0.0 Å for S and 0.3 Å for Sc", "hse06_gap_eV": 1.93, "r2scan_rvv10_gap_without_spin_orbit_coupling_eV": 1.31, "spin_orbit_coupling_included": false, "bare_ionisation_energy_eV": 6.01, "bare_electron_affinity_eV": 4.08}, "film": {"formula": "NiTe2", "space_group": "P-3m1", "lattice_lengths_A": [3.849, 3.849, 5.288], "face": "(0001)", "cells_in_the_ending": 1, "outer_planes_before_relaxing": "Te, Ni at 1.3 Å, Te at 2.6 Å", "on_the_relaxed_bare_face": "each element's outermost atom lies at a depth of 0.0 Å for Te and 1.3 Å for Ni", "note": "The lattice lengths are the unstrained crystal's, and the bare levels the strained film's.", "bare_work_function_eV": 4.65}, "fit": "12 cells of NiTe₂(0001) on 4 of Sc₂S₃(001), with [11-20] along [100], in 153.4 Å² and 268 atoms; the film is strained by +3.8% and −4.1% in the plane and +0.7% along its normal", "values": {"electron_barrier_eV": 0.71, "hole_barrier_eV": 1.23, "work_of_separation_J_per_m2": 0.42, "shortest_distance_across_A": 3.11, "interface_dipole_eV": -0.13}, "standard_errors": {}, "definitions": {"electron_barrier_eV": "The substrate's conduction edge less the Fermi level.", "hole_barrier_eV": "The Fermi level less the substrate's valence edge.", "work_of_separation_J_per_m2": "The energy to part the interface into two relaxed slabs, with the film still strained.", "shortest_distance_across_A": "The shortest distance between an atom of the substrate and one of the film.", "interface_dipole_eV": "How far joining raises the film's levels against the substrate's, from where a common vacuum level puts them."}, "search": ["the learned potential PET-MAD, with D3's dispersion, relaxed 32 placings, and has a work of separation of 0.48 J/m² for this one", "Sc₂S₃ ends, before relaxing and in one cell of its face, in ScS₂, Sc₂S₂ at 1.8 Å", "NiTe₂ ends, before relaxing and in one cell of its face, in Te, Ni at 1.3 Å, Te at 2.6 Å"], "other_endings": [], "bonding": "shortest distance across 3.11 Å (Te–Sc, the film's atom first); contacts within 1.17 times their covalent radii and 0.7 Å of both atoms' shortest: Te–Sc 2.6 per nm² at 3.11–3.15 Å", "structure": {"cell_A": [[-4.281, 6.018, 0.0], [-16.92, -12.036, 0.0], [0.0, 0.0, 50.4]], "symbols": "Sc S S Sc S S Sc S S Sc Sc S S Sc S S Sc S S Sc Sc S S Sc S S Sc S S Sc Sc S S Sc S S Sc S S Sc Sc S S Sc S S Sc S S Sc Sc S S Sc S S Sc S S Sc Sc S S Sc S S Sc S S Sc Sc S S Sc S S Sc S S Sc Sc S S Sc S S Sc S S Sc Sc S S Sc S S Sc S S Sc Sc S S Sc S S Sc S S Sc Sc S S Sc S S Sc S S Sc Sc S S Sc S S Sc S S Sc Sc S S Sc S S Sc S S Sc Sc S S Sc S S Sc S S Sc Sc S S Sc S S Sc S S Sc Te Ni Te Te Ni Te Te Ni Te Te Ni Te Te Ni Te Te Ni Te Te Ni Te Te Ni Te Te Ni Te Te Ni Te Te Ni Te Te Ni Te Te Ni Te Te Ni Te Te Ni Te Te Ni Te Te Ni Te Te Ni Te Te Ni Te Te Ni Te Te Ni Te Te Ni Te Te Ni Te Te Ni Te Te Ni Te Te Ni Te Te Ni Te Te Ni Te Te Ni Te Te Ni Te Te Ni Te Te Ni Te Te Ni Te Te Ni Te Te Ni Te Te Ni Te", "substrate_atoms": 160, "positions_from_the_learned_potential_A": [[-10.6, -3.0, 7.34], [-8.63, -1.59, 7.08], [-12.57, -4.43, 7.08], [-7.42, -3.01, 8.82], [-9.55, -4.51, 8.94], [-11.66, -1.5, 8.95], [-9.56, 0.0, 8.85], [-12.7, -4.45, 10.68], [-8.5, -1.57, 10.68], [-10.6, -3.01, 10.8], [-7.42, -3.01, 12.56], [-11.67, -1.57, 12.62], [-9.53, -4.45, 12.62], [-8.46, -6.02, 14.35], [-8.45, -1.55, 14.4], [-12.75, -4.47, 14.4], [-10.6, -3.01, 14.46], [-9.47, -4.54, 16.19], [-11.73, -1.48, 16.19], [-7.42, -3.01, 16.25], [-8.46, -6.02, 18.07], [-12.78, -4.49, 18.13], [-8.42, -1.53, 18.13], [-11.65, -6.02, 19.86], [-11.7, -1.46, 19.92], [-9.5, -4.56, 19.92], [-13.79, -3.01, 19.97], [-8.49, -1.44, 21.7], [-12.72, -4.58, 21.7], [-8.46, -6.02, 21.76], [-11.65, -6.01, 23.54], [-9.56, -4.54, 23.63], [-11.68, -1.41, 23.65], [-10.63, -2.96, 25.43], [-12.71, -4.51, 25.4], [-8.53, -1.48, 25.43], [-8.49, -5.96, 25.48], [-11.58, -1.36, 27.2], [-9.71, -4.53, 27.2], [-9.52, 0.06, 27.11], [-4.23, -3.0, 7.34], [-2.26, -1.59, 7.08], [-10.48, 1.59, 7.08], [-5.33, 3.01, 8.82], [-7.46, 1.5, 8.94], [-5.29, -1.5, 8.95], [-3.19, 0.0, 8.85], [-6.33, -4.45, 10.68], [-6.41, 4.45, 10.68], [-4.23, -3.01, 10.8], [-5.33, 3.01, 12.56], [-5.3, -1.57, 12.62], [-7.44, 1.57, 12.62], [-6.37, 0.0, 14.35], [-6.36, 4.47, 14.4], [-6.38, -4.47, 14.4], [-8.51, 3.01, 14.46], [-7.38, 1.48, 16.19], [-5.36, -1.48, 16.19], [-5.33, 3.01, 16.25], [-6.37, 0.0, 18.07], [-6.41, -4.49, 18.13], [-6.33, 4.49, 18.13], [-9.56, 0.0, 19.86], [-5.33, -1.46, 19.92], [-7.41, 1.46, 19.92], [-7.42, -3.01, 19.97], [-2.12, -1.44, 21.7], [-10.63, 1.44, 21.7], [-6.37, 0.0, 21.76], [-9.56, 0.0, 23.55], [-7.45, 1.43, 23.61], [-5.27, -1.46, 23.6], [-8.49, 2.99, 25.4], [-10.58, 1.5, 25.43], [-6.41, 4.5, 25.4], [-6.36, -0.03, 25.44], [-5.22, -1.51, 27.15], [-7.46, 1.45, 27.15], [-3.2, -0.08, 27.07], [-19.06, -9.02, 7.34], [-17.09, -7.61, 7.08], [-4.11, 1.59, 7.08], [-15.88, -9.03, 8.82], [-1.09, 1.5, 8.94], [-20.12, -7.52, 8.95], [-18.02, -6.02, 8.85], [-4.24, 1.57, 10.68], [-16.96, -7.59, 10.68], [-2.14, 3.01, 10.8], [-15.88, -9.03, 12.56], [-3.21, 4.45, 12.62], [-17.99, -10.47, 12.62], [-0.0, 0.0, 14.35], [-16.91, -7.57, 14.4], [-4.29, 1.55, 14.4], [-2.14, 3.01, 14.46], [-17.93, -10.55, 16.19], [-3.27, 4.54, 16.19], [-15.88, -9.03, 16.25], [-0.0, 0.0, 18.07], [-4.32, 1.53, 18.13], [-16.88, -7.54, 18.13], [-3.19, 0.0, 19.86], [-3.24, 4.56, 19.92], [-1.04, 1.46, 19.92], [-5.33, 3.01, 19.97], [-16.95, -7.46, 21.7], [-4.26, 1.44, 21.7], [-4.28, 6.02, 21.76], [-3.18, -0.0, 23.54], [-1.06, 1.42, 23.64], [-20.1, -7.49, 23.63], [-19.02, -9.07, 25.44], [-4.21, 1.46, 25.42], [-16.96, -7.5, 25.42], [-21.17, -6.07, 25.48], [-19.95, -7.5, 27.21], [-1.16, 1.37, 27.2], [-17.95, -6.0, 27.1], [-12.69, -9.02, 7.34], [-10.72, -7.61, 7.08], [-18.94, -4.43, 7.08], [-13.79, -3.01, 8.82], [-15.92, -4.51, 8.94], [-13.75, -7.52, 8.95], [-11.65, -6.02, 8.85], [-14.79, -10.46, 10.68], [-14.87, -1.57, 10.68], [-12.69, -9.03, 10.8], [-13.79, -3.01, 12.56], [-13.76, -7.59, 12.62], [-15.9, -4.45, 12.62], [-14.83, -6.02, 14.35], [-14.82, -1.55, 14.4], [-14.84, -10.48, 14.4], [-16.97, -3.01, 14.46], [-15.84, -4.54, 16.19], [-13.82, -7.5, 16.19], [-13.79, -3.01, 16.25], [-14.83, -6.02, 18.07], [-14.87, -10.51, 18.13], [-14.79, -1.53, 18.13], [-18.02, -6.02, 19.86], [-13.79, -7.48, 19.92], [-15.87, -4.56, 19.92], [-15.88, -9.03, 19.97], [-10.58, -7.46, 21.7], [-19.09, -4.58, 21.7], [-14.83, -6.02, 21.76], [-18.01, -6.02, 23.54], [-15.93, -4.56, 23.6], [-13.75, -7.45, 23.61], [-12.7, -9.01, 25.4], [-19.05, -4.55, 25.42], [-10.62, -7.47, 25.43], [-14.84, -5.99, 25.44], [-13.72, -7.48, 27.15], [-15.97, -4.5, 27.15], [-11.73, -6.0, 27.08], [-19.18, -7.87, 43.32], [-19.26, -5.66, 41.99], [-4.17, 5.07, 40.71], [-18.96, -7.7, 37.97], [-19.05, -5.5, 36.66], [-3.98, 5.22, 35.35], [-18.74, -7.6, 32.62], [-18.83, -5.41, 31.3], [-3.85, 5.4, 30.09], [-6.15, 3.67, 43.32], [-1.95, -0.14, 41.99], [-3.78, -1.44, 40.71], [-5.93, 3.83, 37.97], [-1.74, 0.01, 36.66], [-3.58, -1.3, 35.35], [-5.82, 3.98, 32.64], [-1.59, 0.2, 31.4], [-3.33, -1.04, 29.96], [-17.04, -10.88, 43.32], [-17.12, -8.67, 41.99], [-2.03, 2.07, 40.71], [-16.81, -10.71, 37.97], [-16.91, -8.51, 36.66], [-1.83, 2.21, 35.35], [-16.59, -10.61, 32.61], [-16.69, -8.42, 31.32], [-18.6, -9.63, 30.1], [-4.01, 0.66, 43.32], [-4.09, 2.87, 41.99], [-5.92, 1.56, 40.71], [-3.78, 0.82, 37.97], [-3.88, 3.02, 36.66], [-5.73, 1.71, 35.35], [-3.69, 0.99, 32.64], [-3.74, 3.2, 31.38], [-5.48, 1.93, 29.93], [-7.9, 0.16, 43.32], [-7.98, 2.36, 41.99], [-9.81, 1.06, 40.71], [-7.68, 0.32, 37.97], [-7.77, 2.52, 36.66], [-9.62, 1.21, 35.35], [-7.5, 0.51, 32.53], [-7.6, 2.69, 31.19], [-9.51, 1.37, 29.92], [-11.79, -0.34, 43.32], [-7.59, -4.16, 41.99], [-9.42, -5.46, 40.71], [-11.57, -0.18, 37.97], [-7.38, -4.0, 36.66], [-9.22, -5.31, 35.35], [-11.4, -0.01, 32.61], [-7.21, -3.82, 31.31], [-8.98, -5.24, 30.1], [-5.76, -2.85, 43.32], [-5.84, -0.64, 41.99], [-7.67, -1.95, 40.71], [-5.53, -2.69, 37.97], [-5.63, -0.49, 36.66], [-7.48, -1.8, 35.35], [-5.35, -2.5, 32.59], [-5.46, -0.3, 31.23], [-7.3, -1.61, 29.94], [-9.65, -3.35, 43.32], [-9.73, -1.15, 41.99], [-11.56, -2.45, 40.71], [-9.42, -3.19, 37.97], [-9.52, -0.99, 36.66], [-11.37, -2.3, 35.35], [-9.25, -3.01, 32.61], [-9.35, -0.82, 31.3], [-11.15, -2.26, 30.1], [-13.54, -3.86, 43.32], [-13.62, -1.65, 41.99], [-15.45, -2.95, 40.71], [-13.32, -3.69, 37.97], [-13.41, -1.49, 36.66], [-15.26, -2.8, 35.35], [-13.14, -3.65, 32.63], [-13.19, -1.43, 31.38], [-14.98, -2.65, 29.92], [-17.43, -4.36, 43.32], [-13.23, -8.17, 41.99], [-15.06, -9.47, 40.71], [-17.21, -4.19, 37.97], [-13.02, -8.01, 36.66], [-14.86, -9.32, 35.35], [-16.97, -4.1, 32.54], [-12.78, -7.92, 31.24], [-14.63, -9.22, 29.96], [-11.4, -6.86, 43.32], [-11.48, -4.66, 41.99], [-13.31, -5.96, 40.71], [-11.17, -6.7, 37.97], [-11.27, -4.5, 36.66], [-13.12, -5.81, 35.35], [-10.98, -6.67, 32.64], [-11.04, -4.44, 31.4], [-12.78, -5.68, 29.95], [-15.29, -7.37, 43.32], [-15.37, -5.16, 41.99], [-17.2, -6.46, 40.71], [-15.07, -7.2, 37.97], [-15.16, -5.0, 36.66], [-17.01, -6.32, 35.35], [-14.83, -7.1, 32.59], [-14.94, -4.9, 31.19], [-16.81, -6.28, 29.94]], "relaxed_positions_A": [[-10.6, -3.0, 7.34], [-8.63, -1.59, 7.08], [-12.57, -4.43, 7.08], [-7.42, -3.01, 8.82], [-9.55, -4.51, 8.94], [-11.66, -1.5, 8.95], [-9.56, 0.0, 8.85], [-12.7, -4.45, 10.68], [-8.5, -1.57, 10.68], [-10.6, -3.01, 10.8], [-7.42, -3.01, 12.56], [-11.67, -1.57, 12.62], [-9.53, -4.45, 12.62], [-8.46, -6.02, 14.35], [-8.45, -1.55, 14.4], [-12.75, -4.47, 14.4], [-10.6, -3.01, 14.46], [-9.47, -4.54, 16.19], [-11.73, -1.48, 16.19], [-7.42, -3.01, 16.25], [-8.46, -6.02, 18.07], [-12.78, -4.49, 18.13], [-8.42, -1.53, 18.13], [-11.65, -6.02, 19.86], [-11.7, -1.46, 19.92], [-9.5, -4.56, 19.92], [-13.79, -3.01, 19.97], [-8.49, -1.44, 21.7], [-12.72, -4.58, 21.7], [-8.46, -6.02, 21.76], [-11.65, -6.01, 23.53], [-9.56, -4.54, 23.62], [-11.68, -1.41, 23.64], [-10.63, -2.96, 25.43], [-12.71, -4.5, 25.39], [-8.53, -1.46, 25.43], [-8.5, -5.96, 25.47], [-11.58, -1.36, 27.2], [-9.71, -4.52, 27.2], [-9.55, 0.09, 27.09], [-4.23, -3.0, 7.34], [-2.26, -1.59, 7.08], [-10.48, 1.59, 7.08], [-5.33, 3.01, 8.82], [-7.46, 1.5, 8.94], [-5.29, -1.5, 8.95], [-3.19, 0.0, 8.85], [-6.33, -4.45, 10.68], [-6.41, 4.45, 10.68], [-4.23, -3.01, 10.8], [-5.33, 3.01, 12.56], [-5.3, -1.57, 12.62], [-7.44, 1.57, 12.62], [-6.37, 0.0, 14.35], [-6.36, 4.47, 14.4], [-6.38, -4.47, 14.4], [-8.51, 3.01, 14.46], [-7.38, 1.48, 16.19], [-5.36, -1.48, 16.19], [-5.33, 3.01, 16.25], [-6.37, 0.0, 18.07], [-6.41, -4.49, 18.13], [-6.33, 4.49, 18.13], [-9.56, 0.0, 19.86], [-5.33, -1.46, 19.92], [-7.41, 1.46, 19.92], [-7.42, -3.01, 19.97], [-2.12, -1.44, 21.7], [-10.63, 1.44, 21.7], [-6.37, 0.0, 21.76], [-9.56, 0.0, 23.54], [-7.45, 1.43, 23.6], [-5.27, -1.45, 23.6], [-8.5, 3.0, 25.39], [-10.6, 1.51, 25.39], [-6.41, 4.5, 25.39], [-6.37, -0.02, 25.45], [-5.22, -1.5, 27.15], [-7.48, 1.47, 27.15], [-3.19, -0.08, 27.07], [-19.06, -9.02, 7.34], [-17.09, -7.61, 7.08], [-4.11, 1.59, 7.08], [-15.88, -9.03, 8.82], [-1.09, 1.5, 8.94], [-20.12, -7.52, 8.95], [-18.02, -6.02, 8.85], [-4.24, 1.57, 10.68], [-16.96, -7.59, 10.68], [-2.14, 3.01, 10.8], [-15.88, -9.03, 12.56], [-3.21, 4.45, 12.62], [-17.99, -10.47, 12.62], [0.0, 0.0, 14.35], [-16.91, -7.57, 14.4], [-4.29, 1.55, 14.4], [-2.14, 3.01, 14.46], [-17.93, -10.55, 16.19], [-3.27, 4.54, 16.19], [-15.88, -9.03, 16.25], [0.0, 0.0, 18.07], [-4.32, 1.53, 18.13], [-16.88, -7.54, 18.13], [-3.19, 0.0, 19.86], [-3.24, 4.56, 19.92], [-1.04, 1.46, 19.92], [-5.33, 3.01, 19.97], [-16.95, -7.46, 21.7], [-4.26, 1.44, 21.7], [-4.28, 6.02, 21.76], [-3.18, -0.0, 23.53], [-1.06, 1.42, 23.64], [-20.1, -7.49, 23.62], [-19.03, -9.07, 25.43], [-4.21, 1.46, 25.42], [-16.95, -7.52, 25.39], [-21.16, -6.07, 25.48], [-19.95, -7.51, 27.2], [-1.16, 1.37, 27.2], [-17.93, -6.03, 27.08], [-12.69, -9.02, 7.34], [-10.72, -7.61, 7.08], [-18.94, -4.43, 7.08], [-13.79, -3.01, 8.82], [-15.92, -4.51, 8.94], [-13.75, -7.52, 8.95], [-11.65, -6.02, 8.85], [-14.79, -10.46, 10.68], [-14.87, -1.57, 10.68], [-12.69, -9.03, 10.8], [-13.79, -3.01, 12.56], [-13.76, -7.59, 12.62], [-15.9, -4.45, 12.62], [-14.83, -6.02, 14.35], [-14.82, -1.55, 14.4], [-14.84, -10.48, 14.4], [-16.97, -3.01, 14.46], [-15.84, -4.54, 16.19], [-13.82, -7.5, 16.19], [-13.79, -3.01, 16.25], [-14.83, -6.02, 18.07], [-14.87, -10.51, 18.13], [-14.79, -1.53, 18.13], [-18.02, -6.02, 19.86], [-13.79, -7.48, 19.92], [-15.87, -4.56, 19.92], [-15.88, -9.03, 19.97], [-10.58, -7.46, 21.7], [-19.09, -4.58, 21.7], [-14.83, -6.02, 21.76], [-18.02, -6.02, 23.53], [-15.93, -4.57, 23.59], [-13.74, -7.45, 23.6], [-12.7, -9.02, 25.4], [-19.05, -4.55, 25.43], [-10.62, -7.47, 25.42], [-14.83, -6.0, 25.44], [-13.71, -7.48, 27.15], [-15.97, -4.51, 27.14], [-11.73, -6.0, 27.08], [-19.37, -8.01, 43.4], [-19.45, -5.8, 42.07], [-4.36, 4.93, 40.78], [-19.15, -7.85, 38.05], [-19.24, -5.65, 36.74], [-4.17, 5.08, 35.43], [-18.74, -7.59, 32.69], [-18.84, -5.4, 31.39], [-3.86, 5.4, 30.17], [-6.34, 3.52, 43.4], [-2.14, -0.29, 42.07], [-3.97, -1.59, 40.78], [-6.12, 3.69, 38.05], [-1.93, -0.13, 36.74], [-3.78, -1.44, 35.43], [-5.79, 4.0, 32.7], [-1.59, 0.2, 31.47], [-3.33, -1.06, 30.02], [-17.23, -11.02, 43.4], [-17.31, -8.81, 42.07], [-2.22, 1.92, 40.78], [-17.01, -10.85, 38.05], [-17.1, -8.66, 36.74], [-2.03, 2.07, 35.43], [-16.59, -10.6, 32.67], [-16.69, -8.42, 31.39], [-18.6, -9.64, 30.17], [-4.2, 0.51, 43.4], [-4.28, 2.72, 42.07], [-6.11, 1.42, 40.78], [-3.98, 0.68, 38.05], [-4.07, 2.88, 36.74], [-5.92, 1.56, 35.43], [-3.67, 1.0, 32.69], [-3.73, 3.2, 31.44], [-5.49, 1.89, 30.02], [-8.09, 0.01, 43.4], [-8.17, 2.22, 42.07], [-10.0, 0.92, 40.78], [-7.87, 0.18, 38.05], [-7.96, 2.38, 36.74], [-9.81, 1.06, 35.43], [-7.48, 0.49, 32.6], [-7.58, 2.67, 31.26], [-9.51, 1.34, 29.98], [-11.98, -0.49, 43.4], [-7.78, -4.3, 42.07], [-9.61, -5.6, 40.78], [-11.76, -0.32, 38.05], [-7.57, -4.14, 36.74], [-9.42, -5.46, 35.43], [-11.38, -0.01, 32.67], [-7.2, -3.83, 31.38], [-8.99, -5.24, 30.18], [-5.95, -3.0, 43.4], [-6.03, -0.79, 42.07], [-7.86, -2.09, 40.78], [-5.73, -2.83, 38.05], [-5.82, -0.63, 36.74], [-7.67, -1.95, 35.43], [-5.33, -2.52, 32.65], [-5.44, -0.32, 31.31], [-7.32, -1.63, 30.03], [-9.84, -3.5, 43.4], [-9.92, -1.29, 42.07], [-11.75, -2.59, 40.78], [-9.62, -3.33, 38.05], [-9.71, -1.13, 36.74], [-11.56, -2.45, 35.43], [-9.23, -3.02, 32.66], [-9.35, -0.83, 31.38], [-11.15, -2.27, 30.17], [-13.73, -4.0, 43.4], [-13.81, -1.79, 42.07], [-15.64, -3.09, 40.78], [-13.51, -3.83, 38.05], [-13.6, -1.64, 36.74], [-15.45, -2.95, 35.43], [-13.11, -3.63, 32.69], [-13.18, -1.43, 31.44], [-15.01, -2.65, 30.02], [-17.62, -4.5, 43.4], [-13.42, -8.31, 42.07], [-15.25, -9.61, 40.78], [-17.4, -4.33, 38.05], [-13.21, -8.16, 36.74], [-15.06, -9.47, 35.43], [-16.98, -4.08, 32.62], [-12.8, -7.9, 31.32], [-14.65, -9.24, 30.05], [-11.59, -7.01, 43.4], [-11.67, -4.8, 42.07], [-13.5, -6.1, 40.78], [-11.37, -6.84, 38.05], [-11.46, -4.65, 36.74], [-13.31, -5.96, 35.43], [-10.96, -6.66, 32.7], [-11.04, -4.44, 31.46], [-12.8, -5.68, 30.01], [-15.48, -7.51, 43.4], [-15.56, -5.3, 42.07], [-17.39, -6.6, 40.78], [-15.26, -7.34, 38.05], [-15.35, -5.15, 36.74], [-17.2, -6.46, 35.43], [-14.83, -7.07, 32.66], [-14.94, -4.88, 31.27], [-16.85, -6.27, 30.0]], "largest_force_eV_per_A": 0.041}, "run_times": ["structure search with the learned potential PET-MAD and D3 (268 atoms): 216 s on 16 vCPUs (AMD EPYC).", "r²SCAN+rVV10 potentials and edges of a bulk crystal in our DFT code (20 atoms): 6 s on 16 vCPUs (AMD EPYC).", "HSE06 band edges of a bulk crystal in our DFT code (20 atoms): 10 s on 60 vCPUs (AMD EPYC).", "r²SCAN+rVV10 relaxation of a slab in our DFT code, 3 runs (108 to 268 atoms): 82 to 1,327 s each on 16 vCPUs (AMD EPYC, Intel Xeon).", "r²SCAN+rVV10 single point of a slab in our DFT code (268 atoms): 314 s on 60 vCPUs (AMD EPYC).", "r²SCAN+rVV10 single point of a slab in our DFT code, 2 runs (108 to 160 atoms): 141 to 198 s each on 16 vCPUs (AMD EPYC)."]}